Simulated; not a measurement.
{"property": "migration barrier, by several methods", "host": "SiGe", "host_structure": "ordered zinc-blende", "defect": "interstitial Ca", "charge": 2, "unpaired_electrons": 0, "definition": "The highest point of the lowest path that was found on which the guest can travel without end in at least one direction, counted from the defect's lowest form (a form is a relaxed local minimum), at a fixed charge and spin. As for diffusion in equilibrium, the path needn't pass through that form, though a guest that starts there has to get out of it first. The guest may take a host atom's site while that atom stays beside it (within 3.3 Å for the lowest form, unless the path has a lower one, and about 4.7 Å on the way, or 0.3 Å more in the larger cell). It leaves out the energy to form the defect, and any trapping at others. That path is r²SCAN's, for travel in all three dimensions. Only this charge was tried. It needn't be the stable one at a given Fermi level.", "in_every_method": "The structures are r²SCAN's, in fixed supercells on the host's r²SCAN lattice, and the other methods' values are at those. A method shares the doubts of those that it builds on. There is no zero-point, thermal or spin–orbit term, and the two functionals have no added dispersion term. The values are for supercells with no spin polarisation, and a state with opposite moments on two parts of the defect can be lower. A charged cell has a uniform background, and no correction, which would nearly cancel in a barrier.", "check_against_measurements": "The measured barriers were of guests and vacancies, mostly in silicon, all under 2.1 eV, and none of a halogen. RPA+ and CCSD(T) came no nearer than r²SCAN. The search can miss a lower form or path, which no later method would mend, and a measured barrier can include trapping or be along a harder direction.", "methods": [{"method": "r²SCAN", "program": "dft", "how": "Plane-wave PAW DFT, on the host's r²SCAN lattice, with the supercell fixed and all atoms free. Forms were relaxed from many starts and joined by climbing-image elastic bands, in r²SCAN at 420 eV, in 64 sites with 2×2×2 k-points. The search then went on from its low forms and hops in 216 sites with one mean-value k-point. In all it took 44 relaxations and 12 bands in r²SCAN. r²SCAN's barrier is from single points on the deciding structures, at 520 eV with 2×2×2 k-points. Those runs were made earlier, and aren't among the times below.", "known_error": "It missed 20 measured barriers in covalent semiconductors by 0.11 eV on average (at worst 0.75 too low).", "barrier_eV": 1.54}, {"method": "HSE06", "program": "dft", "how": "r²SCAN's value, plus the change from r²SCAN to HSE06 in self-consistent single points, in 64 sites at 520 eV with 2×2×2 k-points.", "known_error": "It missed 20 measured barriers in covalent semiconductors by 0.14 eV on average (at worst 0.76 too low).", "barrier_eV": 1.57}, {"method": "RPA+ on r²SCAN's orbitals", "program": "dft", "how": "r²SCAN's value, plus the change from r²SCAN to exact exchange with random-phase correlation and a local short-range correction, evaluated once on r²SCAN's orbitals. That is for the whole cell of 64 sites at 500 eV, without the cores' correlation, at the one k-point (½, ½, 0).", "known_error": "It missed 19 measured barriers in covalent semiconductors by 0.11 eV on average (at worst 0.78 too low). Another k-point moved its change by up to 0.24 eV in a test with a small gap, and by 0.03 or less in four others.", "barrier_eV": 1.58, "each_run_with_its_scf": ["15.2 minutes on 32 vCPUs, with 18 GiB", "16.3 minutes on 32 vCPUs, with 18 GiB"]}, {"method": "RPA+ on HSE06's orbitals", "program": "dft", "how": "HSE06's value, plus the change from HSE06 to exact exchange with random-phase correlation and a local short-range correction, evaluated once on HSE06's orbitals. That is for the whole cell of 64 sites at 500 eV, without the cores' correlation, at the one k-point (½, ½, 0).", "known_error": "It missed 20 measured barriers in covalent semiconductors by 0.11 eV on average (at worst 0.77 too low). Other k-points moved its change by up to 0.05 eV in five hops in Si and Ge.", "barrier_eV": 1.58, "each_run_with_its_scf": ["22.1 minutes on 32 vCPUs, with 24 GiB", "19.3 minutes on 32 vCPUs, with 24 GiB"]}, {"method": "CCSD(T) embedded in RPA+", "program": "dft", "how": "The value in RPA+ on HSE06's orbitals, plus the change when coupled cluster with singles, doubles and perturbative triples replaces it for a region around the defect, in the same cell and at the same k-point. It keeps about 8 to 11 virtual natural orbitals for each occupied one, with an MP2 correction for more. The rest of the crystal stays in RPA+.", "known_error": "It missed 20 measured barriers in covalent semiconductors by 0.11 eV on average (at worst 0.73 too low). A larger region or more virtual orbitals moved it by up to 0.03 eV in five simple closed-shell hops.", "why_null": "It wasn't run, since a region of whole shells, with all the nearest neighbours of the atoms that change, would have over about 48 occupied orbitals, the limit that was set for these machines' memory.", "barrier_eV": null}], "structures": {"about": "r²SCAN's places in the smaller cell, in Å, of the atoms near the change, at the minimum and then at the saddle, where like atoms are paired by nearness. The saddle needn't lie beside the minimum, so the arrows needn't show a single hop, and an atom's periodic image may be nearer to the guest than the place that is shown.", "unit_cell_ang": [[5.545, 0.0, 0.0], [0.0, 5.545, 0.0], [0.0, 0.0, 5.545]], "supercell_ang": [[0.0, 0.0, 11.09], [11.09, 0.0, 0.0], [0.0, 11.09, 0.0]], "atoms": ["Ca 0.00 0.00 0.00 → -0.69 -0.69 0.69", "Si 0.00 -2.87 0.00 → 0.12 -3.01 -0.12", "Si -2.87 0.00 0.00 → -3.02 0.12 -0.12", "Si 0.00 0.00 2.87 → 0.12 0.12 3.02", "Ge -1.51 -1.51 -1.51 → -1.51 -1.51 -1.64", "Ge 1.51 -1.51 1.51 → 1.64 -1.51 1.51", "Ge -1.51 1.51 1.51 → -1.51 1.64 1.51", "Ge 1.51 1.51 -1.51 → 1.33 1.33 -1.33", "Si 2.87 0.00 0.00 → 2.80 -0.02 0.02", "Si 0.00 0.00 -2.87 → -0.02 -0.02 -2.81", "Si 0.00 2.87 0.00 → -0.02 2.81 0.02"]}, "run_times": ["r²SCAN single point, in the DFT code, 2 runs (65 atoms): 21 to 24 s each on 16 vCPUs (AMD EPYC).", "HSE06 single point, in the DFT code, 2 runs (65 atoms): 114 to 115 s each on 16 vCPUs (AMD EPYC).", "RPA+ single point on r²SCAN's orbitals, in the DFT code, 2 runs (65 atoms): 917 to 979 s each on 32 vCPUs (AMD EPYC).", "RPA+ single point on HSE06's orbitals, in the DFT code, 2 runs (65 atoms): 1,158 to 1,331 s each on 32 vCPUs (AMD EPYC)."]}